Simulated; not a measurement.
{"series": "Local modes of Hf_Si–H_i in α-quartz SiO₂, by charge", "what_changes": "the charge", "about": "These values are gathered from the members' own records, and the series may have further members that aren't given here. A pair of members is compared in the methods that have both. The methods disagree on it if two put it in opposite orders, each by more than any stated margin, and it's otherwise too close to tell if one is within that margin. Signs are counted likewise. A percentage is null where the mean size is within the margin. Agreement between methods doesn't show that they're right.", "quantities": [{"quantity": "the harmonic wavenumber of the highest local vibrational mode of the defect's light atoms and their neighbours, in cm⁻¹", "methods_and_checks": ["Plane-wave PAW DFT in VASP, by finite displacements, in cells of 64 to 224 sites. Each method relaxes the defect itself, on one fixed lattice. A mode counts as local only outside the host's phonon bands, so a defect with none may still vibrate faster than one whose mode lies in a gap between them. Another method's value is for the mode that is highest in r²SCAN, though it may not be that method's own highest. It's r²SCAN's value times their ratio, which may be from a smaller cell or fewer k-points. A small v is a vacancy. For modes of H, r²SCAN passed a check against 43 measured lines, mostly stretches, in Si, Ge, III–V and II–VI compounds and oxides. Taking the anharmonic fundamental where one is given, it was 3.3% off on average and 12% at worst, and its changes between defects in one host were 15% off, with the right sign in all 61 that were over 3%. Ten of those stretches have only a harmonic value, which was 5% too high on average. With the same anharmonic shifts, HSE06 was about 4% off (mostly too high), PBEsol 6% (mostly too low) and RPBE 3%."], "members": [{"member": "-1", "note": "In r²SCAN it lies 35% above the host's phonon bands. The light atom with the largest share is H (97%), which is nearest to Si at 1.77 Å and Hf at 1.90 Å.", "r²SCAN": 1659.0, "HSE06": 1660.0, "PBEsol": 1620.0, "RPBE": 1652.0}, {"member": "+1", "note": "In r²SCAN it lies 165% above the host's phonon bands. The light atom with the largest share is H (94%), which is nearest to O at 0.99 Å.", "r²SCAN": 3248.0, "HSE06": 3297.0, "PBEsol": 2781.0, "RPBE": 3203.0}], "agreement": {"margin": 10.0, "all methods": {"on_each_member's_sign": {"agree": 2, "disagree": 0}, "on_each_pair's_order": {"agree": 1, "disagree": 0}}, "HSE06 against r²SCAN": {"on_each_member's_sign": {"agree": 2, "disagree": 0}, "on_each_pair's_order": {"agree": 1, "disagree": 0}, "mean_difference": 25.0, "mean_absolute_difference_as_percent_of_the_mean_size": 1.0, "mean_absolute_difference_in_changes_between_members_as_percent_of_their_mean_size": 3.0}, "PBEsol against r²SCAN": {"on_each_member's_sign": {"agree": 2, "disagree": 0}, "on_each_pair's_order": {"agree": 1, "disagree": 0}, "mean_difference": -253.0, "mean_absolute_difference_as_percent_of_the_mean_size": 10.3, "mean_absolute_difference_in_changes_between_members_as_percent_of_their_mean_size": 26.9}, "RPBE against r²SCAN": {"on_each_member's_sign": {"agree": 2, "disagree": 0}, "on_each_pair's_order": {"agree": 1, "disagree": 0}, "mean_difference": -26.0, "mean_absolute_difference_as_percent_of_the_mean_size": 1.1, "mean_absolute_difference_in_changes_between_members_as_percent_of_their_mean_size": 2.4}}}]}